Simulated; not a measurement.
{"material": "F-43m SiGe(110) on P-4m2 Si₃Ge(112) [diamond structure (110)]", "family": "junctions of semiconductors and insulators", "design": {"substrate": "Si3Ge", "film": "SiGe", "fit": 1}, "method": "One abrupt interface between two stoichiometric slabs in vacuum, at 0 K, with the film strained to the substrate. Indices are on the axes of each space group's standard setting. Each crystal was relaxed beforehand in r²SCAN+rVV10 in VASP. The learned potential PET-MAD ranked its faces and endings, and with D3 chose the arrangement, and but for magnetic metals and some other magnets set the film's thinning and inner displacements and each slab's far face, which DFT holds as they are. r²SCAN+rVV10 in our DFT code (PAW, 480 eV, dipole correction) relaxed up to 6 Å on each side of the interface, and the same atoms of each slab alone, for up to three pairs of endings. The values are those of the pair with the highest work of separation less the cost of its two cuts, which is the potential's less what the bare slabs gain in DFT. Band edges are those of the unstrained bulk crystals in HSE06, plus any spin–orbit shift from r²SCAN in VASP, lined up by the atoms' potentials in each slab's middle, and followed to the interface along any field there.", "check_against_measurements": {"summary": "The valence offsets were compared with published measurements on 103 pairs, whatever face was measured, and the conduction offsets on 40, many of them derived from measured gaps. They were 0.91 and 0.93 eV off (root mean square). Half of the valence offsets were within 0.38 eV, but 19 missed by over 1 eV, and the worst by 3.9 eV. Sorted afterwards, those with a face that is said to be made neutral by a partly filled plane, or with a warning of a field, did no better than predicting no change, and those with a gap of over 6 eV were about 1.2 eV off. The work and the dipole are unchecked. About a fifth of the library was added after this comparison: most of its magnets, ordered alloys and semimetals, every crystal of over 24 atoms, and those with Pr, Nd or a noble gas.", "properties": {"valence offset": {"bar": "missed, with a mean error in a change of 0.92 eV, against a bar of 0.35 and 1.76 for predicting no change", "least_change_taken_as_resolved": "0.95 eV"}, "conduction offset": {"bar": "missed, with a mean error in a change of 0.70 eV, against a bar of 0.35 and 1.42 for predicting no change", "least_change_taken_as_resolved": "0.95 eV"}}}, "known_limit": "Our DFT code often warns that a k-mesh, which is shifted off Γ, lacks the crystal's symmetry. For 107 bulk crystals with that warning, the HSE06 gaps were within 0.1 eV of VASP's. Its effect on the slabs is untested.", "warnings": ["Si₃Ge is a small ordered cell, which stands for a crystal whose mixed atoms are usually disordered. Its gap and band edges may differ from a random one's by a few tenths of an eV.", "Nothing tests how far the two crystals would react in time, or whether this interface could be grown. Other faces, endings or oxygen contents can give very different values."], "caution": "Some of these results are doubtful; see the notes after them.", "substrate": {"formula": "Si3Ge", "space_group": "P-4m2", "lattice_lengths_A": [3.868, 3.868, 5.496], "face": "(112)", "cells_in_the_ending": 1, "outer_planes_before_relaxing": "Si₃Ge, Si₃Ge at 2.0 Å", "on_the_relaxed_bare_face": "each element's outermost atom lies at a depth of 0.0 Å for Ge and 0.3 Å for Si", "hse06_gap_eV": 0.82, "r2scan_rvv10_gap_without_spin_orbit_coupling_eV": 0.47, "spin_orbit_coupling_included": true, "bare_ionisation_energy_eV": 5.23, "bare_electron_affinity_eV": 4.41}, "film": {"formula": "SiGe", "space_group": "F-43m", "lattice_lengths_A": [5.53, 5.53, 5.53], "face": "(110)", "cells_in_the_ending": 1, "outer_planes_before_relaxing": "SiGe, SiGe at 2.0 Å", "on_the_relaxed_bare_face": "each element's outermost atom lies at a depth of 0.0 Å for Ge and 0.8 Å for Si", "note": "The lattice lengths are the unstrained crystal's, and the bare levels the strained film's.", "hse06_gap_eV": 1.01, "r2scan_rvv10_gap_without_spin_orbit_coupling_eV": 0.72, "spin_orbit_coupling_included": true, "bare_ionisation_energy_eV": 5.15, "bare_electron_affinity_eV": 4.14}, "fit": "2 cells of SiGe(110) on 1 of Si₃Ge(112), with [001] along [1-10], in 42.4 Å² and 104 atoms; the film is strained by −0.9% and −1.1% in the plane and +0.7% along its normal", "values": {"valence_offset_eV": 0.22, "conduction_offset_eV": 0.4, "work_of_separation_J_per_m2": 3.32, "shortest_distance_across_A": 2.35, "interface_dipole_eV": 0.14, "alignment": "staggered (type II), with the lower conduction edge in Si₃Ge and the higher valence edge in SiGe"}, "standard_errors": {}, "definitions": {"valence_offset_eV": "The film's valence edge less the substrate's.", "conduction_offset_eV": "The film's conduction edge less the substrate's.", "work_of_separation_J_per_m2": "The energy to part the interface into two relaxed slabs, with the film still strained.", "shortest_distance_across_A": "The shortest distance between an atom of the substrate and one of the film.", "interface_dipole_eV": "How far joining raises the film's levels against the substrate's, from where a common vacuum level puts them."}, "search": ["the learned potential PET-MAD, with D3's dispersion, relaxed 32 placings, and has a work of separation of 3.27 J/m² for this one", "Si₃Ge ends, before relaxing and in one cell of its face, in Si₃Ge, Si₃Ge at 2.0 Å", "SiGe ends, before relaxing and in one cell of its face, in SiGe, SiGe at 2.0 Å", "Si₃Ge's indices are on its ordered cell's axes, and its (112) is the (110) face of its parent diamond structure", "the far face of Si₃Ge, away from the interface, is capped with hydrogen, which the count of atoms includes", "the far face of SiGe, away from the interface, is capped with hydrogen, which the count of atoms includes"], "other_endings": [], "bonding": "shortest distance across 2.35 Å (Si–Si, the film's atom first); contacts within 1.17 times their covalent radii and 0.7 Å of both atoms' shortest: Si–Si 2.4 per nm² at 2.35 Å, Si–Ge 2.4 per nm² at 2.38 Å, Ge–Si 4.7 per nm² at 2.39 Å", "structure": {"cell_A": [[5.47, 0.0, 0.0], [0.0, 7.754, 0.0], [0.0, 0.0, 60.48]], "symbols": "Si Ge Si Si Si Ge Si Si Si Ge Si Si Si Ge Si Si Si Ge Si Si Si Ge Si Si Si Ge Si Si Si Ge Si Si Si Ge Si Si Si Ge Si Si Si Ge Si Si Si Ge Si Si H H H H Ge Si Ge Si Ge Si Ge Si Ge Si Ge Si Ge Si Ge Si Ge Si Ge Si Ge Si Ge Si H H Ge Si Ge Si Ge Si Ge Si Ge Si Ge Si Ge Si Ge Si Ge Si Ge Si Ge Si Ge Si H H", "substrate_atoms": 52, "positions_from_the_learned_potential_A": [[1.41, 3.8, 7.79], [2.72, 5.78, 7.81], [2.72, 1.87, 7.82], [1.35, 7.72, 7.82], [4.11, 1.85, 9.71], [0.01, 3.82, 9.72], [5.47, 7.69, 9.74], [4.1, 5.77, 9.74], [1.37, 7.66, 11.64], [2.73, 1.87, 11.66], [2.74, 5.75, 11.67], [1.37, 3.84, 11.68], [4.1, 5.72, 13.58], [0.0, 7.68, 13.6], [0.0, 3.8, 13.6], [4.1, 1.89, 13.62], [1.37, 3.79, 15.52], [2.74, 5.75, 15.54], [2.74, 1.88, 15.54], [1.37, 7.71, 15.56], [4.1, 1.86, 17.46], [0.0, 3.82, 17.47], [0.0, 7.7, 17.47], [4.1, 5.78, 17.49], [1.37, 7.69, 19.39], [2.74, 1.89, 19.41], [2.74, 5.77, 19.41], [1.37, 3.85, 19.43], [4.1, 5.76, 21.33], [0.0, 7.72, 21.35], [0.0, 3.84, 21.35], [4.1, 1.92, 21.37], [1.37, 3.83, 23.27], [2.74, 5.79, 23.29], [2.74, 1.91, 23.29], [1.37, 7.75, 23.31], [4.1, 1.88, 25.2], [5.47, 3.84, 25.23], [0.0, 7.72, 25.22], [4.1, 5.81, 25.25], [1.37, 7.69, 27.14], [2.73, 1.9, 27.16], [2.73, 5.78, 27.16], [1.37, 3.87, 27.19], [4.09, 5.75, 29.08], [5.47, 7.7, 29.1], [5.47, 3.85, 29.1], [4.13, 1.93, 29.1], [0.53, 3.8, 6.58], [3.62, 5.8, 6.57], [3.58, 1.84, 6.6], [0.48, 7.72, 6.61], [5.45, 7.71, 52.68], [4.09, 1.9, 52.69], [2.73, 5.77, 50.73], [1.35, 7.71, 50.74], [5.47, 7.71, 48.77], [4.09, 5.77, 48.77], [2.73, 5.77, 46.8], [1.35, 7.71, 46.8], [5.47, 7.71, 44.83], [4.09, 5.77, 44.83], [2.73, 5.77, 42.86], [1.35, 7.71, 42.86], [5.47, 7.71, 40.89], [4.09, 5.77, 40.89], [2.73, 5.77, 38.92], [1.35, 7.71, 38.92], [5.47, 7.71, 36.95], [4.09, 5.77, 36.95], [2.73, 5.77, 34.98], [1.35, 7.71, 34.98], [5.47, 7.71, 33.01], [4.09, 5.77, 33.02], [2.73, 5.76, 31.05], [1.36, 7.71, 31.05], [0.89, 7.72, 53.91], [3.2, 1.9, 53.88], [5.45, 3.84, 52.68], [4.09, 5.77, 52.69], [2.73, 1.89, 50.73], [1.35, 3.83, 50.74], [5.47, 3.83, 48.77], [4.09, 1.89, 48.77], [2.73, 1.89, 46.8], [1.35, 3.83, 46.8], [5.47, 3.83, 44.83], [4.09, 1.89, 44.83], [2.73, 1.89, 42.86], [1.35, 3.83, 42.86], [5.47, 3.83, 40.89], [4.09, 1.89, 40.89], [2.73, 1.89, 38.92], [1.35, 3.83, 38.92], [5.47, 3.83, 36.95], [4.09, 1.89, 36.95], [2.73, 1.89, 34.99], [1.35, 3.83, 34.98], [5.47, 3.83, 33.02], [4.08, 1.9, 33.02], [2.73, 1.9, 31.05], [1.33, 3.84, 31.03], [0.89, 3.84, 53.91], [3.2, 5.78, 53.88]], "relaxed_positions_A": [[1.41, 3.8, 7.79], [2.72, 5.78, 7.81], [2.72, 1.87, 7.82], [1.35, 7.72, 7.82], [4.11, 1.85, 9.71], [0.01, 3.82, 9.72], [5.47, 7.69, 9.74], [4.1, 5.77, 9.74], [1.37, 7.66, 11.64], [2.73, 1.87, 11.66], [2.74, 5.75, 11.67], [1.37, 3.84, 11.68], [4.1, 5.72, 13.58], [0.0, 7.68, 13.6], [0.0, 3.8, 13.6], [4.1, 1.89, 13.62], [1.37, 3.79, 15.52], [2.74, 5.75, 15.54], [2.74, 1.88, 15.54], [1.37, 7.71, 15.56], [4.1, 1.86, 17.46], [0.0, 3.82, 17.47], [0.0, 7.7, 17.47], [4.1, 5.78, 17.49], [1.37, 7.69, 19.39], [2.74, 1.89, 19.41], [2.74, 5.77, 19.41], [1.37, 3.85, 19.43], [4.1, 5.76, 21.33], [0.0, 7.72, 21.35], [0.0, 3.84, 21.35], [4.1, 1.92, 21.37], [1.37, 3.83, 23.27], [2.74, 5.79, 23.29], [2.74, 1.91, 23.29], [1.37, 7.75, 23.31], [4.1, 1.88, 25.21], [5.47, 3.84, 25.23], [0.0, 7.72, 25.23], [4.1, 5.8, 25.25], [1.36, 7.7, 27.15], [2.73, 1.9, 27.17], [2.73, 5.78, 27.17], [1.37, 3.86, 27.19], [4.09, 5.76, 29.09], [5.47, 7.71, 29.11], [5.47, 3.85, 29.11], [4.12, 1.92, 29.11], [0.53, 3.8, 6.58], [3.62, 5.8, 6.57], [3.58, 1.84, 6.6], [0.48, 7.72, 6.61], [5.45, 7.72, 52.69], [4.09, 1.9, 52.7], [2.73, 5.78, 50.74], [1.35, 7.72, 50.75], [5.47, 7.71, 48.77], [4.09, 5.78, 48.78], [2.73, 5.77, 46.81], [1.35, 7.71, 46.81], [5.46, 7.71, 44.84], [4.09, 5.77, 44.84], [2.73, 5.77, 42.87], [1.35, 7.71, 42.87], [5.46, 7.71, 40.9], [4.09, 5.77, 40.9], [2.73, 5.77, 38.93], [1.35, 7.71, 38.93], [5.46, 7.71, 36.96], [4.09, 5.77, 36.96], [2.73, 5.78, 34.99], [1.35, 7.71, 34.99], [5.47, 7.72, 33.02], [4.09, 5.77, 33.03], [2.73, 5.77, 31.06], [1.37, 7.71, 31.06], [0.89, 7.72, 53.92], [3.2, 1.91, 53.89], [5.45, 3.84, 52.69], [4.09, 5.78, 52.7], [2.73, 1.9, 50.74], [1.35, 3.84, 50.75], [5.47, 3.84, 48.77], [4.09, 1.9, 48.78], [2.73, 1.9, 46.81], [1.35, 3.84, 46.81], [5.46, 3.84, 44.84], [4.09, 1.9, 44.84], [2.73, 1.9, 42.87], [1.35, 3.84, 42.87], [5.46, 3.84, 40.9], [4.09, 1.9, 40.9], [2.73, 1.9, 38.93], [1.35, 3.84, 38.93], [5.46, 3.84, 36.96], [4.09, 1.9, 36.96], [2.73, 1.9, 35.0], [1.35, 3.84, 34.99], [5.46, 3.83, 33.03], [4.08, 1.9, 33.03], [2.73, 1.91, 31.06], [1.33, 3.84, 31.05], [0.89, 3.85, 53.92], [3.2, 5.78, 53.89]], "largest_force_eV_per_A": 0.013}, "notes_on_the_results": {"warnings": ["Alone, the slab of Si₃Ge has states deep in its gap, as a face that isn't fully reconstructed does. Its bare levels, the dipole and the work may therefore be far from a real surface's, and so may the line-up where the crystals hardly bond.", "Alone, the slab of SiGe has states deep in its gap, as a face that isn't fully reconstructed does. Its bare levels, the dipole and the work may therefore be far from a real surface's, and so may the line-up where the crystals hardly bond."]}, "run_times": ["structure search with the learned potential PET-MAD and D3 (104 atoms): 211 s on 16 vCPUs (AMD EPYC).", "r²SCAN+rVV10 potentials and edges of a bulk crystal in our DFT code, 2 runs (2 to 4 atoms): 3 to 4 s each on 16 vCPUs (AMD EPYC).", "HSE06 band edges of a bulk crystal in our DFT code, 2 runs (2 to 4 atoms): 4 to 7 s each on 16 vCPUs (AMD EPYC).", "r²SCAN+rVV10 relaxation of a slab in our DFT code, 3 runs (52 to 104 atoms): 60 to 148 s each on 16 vCPUs (AMD EPYC, Intel Xeon).", "r²SCAN+rVV10 single point of a slab in our DFT code, 3 runs (52 to 104 atoms): 23 to 140 s each on 16 vCPUs (AMD EPYC, Intel Xeon)."]}